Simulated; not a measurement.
{"material": "amorphous As₄₁Ge₁₀Se₄₉", "family": "chalcogenide glasses", "design": {"Ge": 10, "As": 41, "Sb": 0, "Si": 0, "Ga": 0, "chalcogens": {"Se": 100}}, "nominal_atomic_percent": {"As": 41, "Ge": 10, "Se": 49.0}, "method": "One small cell of this glass, which a learned potential quenched from the melt. r²SCAN-D3 in the DFT code relaxed the atoms without spin, in a cell whose volume the potential had set, and HSE06 was run on the result. A gap lies between a cell's highest filled and lowest empty levels at Γ. The gap without tail states leaves about four orbitals per hundred atoms out of each band. The formation energy is from the elements' crystals, with no correction. The quench is many orders of magnitude faster than any real melt's, and the glass has no hydrogen or pores, so a deposited film may be denser or lighter. This composition may crystallise or unmix when it is really melted. In tests r²SCAN-D3 lowered the potential's resting cells by 20 to 75 meV/atom, so the potential's structures are approximate.", "check_against_measurements": "None of these values has been checked against measurements.", "atoms_in_the_cell": {"As": 32, "Ge": 8, "Se": 38}, "shows_crystalline_order": false, "formation_energy_ev_per_atom": -0.048, "r2scan_gap_ev": 0.626, "r2scan_gap_without_tail_states_ev": 1.658, "hse06_gap_ev": 0.979, "hse06_gap_without_tail_states_ev": 2.155, "relaxation": {"converged": true, "steps": 13, "energy_change_ev": -1.457, "largest_force_left_ev_per_angstrom": 0.05}, "structure_from_the_learned_potential": {"cubic_cell_side_angstrom": 13.276, "positions_angstrom": {"As": [[5.344, 9.655, 12.866], [0.948, 4.313, 8.077], [6.942, 10.392, 11.092], [9.077, 7.324, 4.919], [12.697, 4.187, 12.206], [12.656, 1.718, 12.707], [9.641, 7.376, 2.483], [0.676, 11.212, 11.791], [11.608, 12.11, 11.384], [9.636, 1.303, 6.153], [7.484, 6.844, 7.904], [8.215, 9.346, 1.891], [6.366, 0.331, 10.308], [7.838, 9.464, 5.433], [4.125, 0.947, 5.741], [7.487, 12.534, 12.224], [5.661, 12.687, 0.659], [9.16, 12.252, 3.239], [6.269, 4.438, 10.18], [6.995, 1.221, 1.775], [9.997, 1.397, 3.714], [0.823, 6.207, 6.433], [1.776, 10.908, 1.978], [4.254, 10.918, 4.224], [5.114, 7.592, 7.589], [4.971, 6.746, 5.21], [7.47, 2.902, 11.775], [11.861, 6.973, 7.206], [7.057, 7.954, 0.178], [9.078, 2.589, 9.881], [3.217, 12.775, 2.885], [6.928, 13.125, 3.878]], "Ge": [[1.503, 4.513, 0.183], [12.648, 9.533, 8.935], [3.83, 2.515, 0.686], [9.914, 3.563, 0.957], [11.847, 9.944, 1.151], [3.32, 4.079, 7.476], [3.833, 6.605, 0.104], [12.31, 3.279, 5.365]], "Se": [[1.77, 6.622, 1.235], [12.857, 11.923, 2.059], [10.22, 3.636, 6.424], [9.671, 10.288, 0.227], [12.378, 7.253, 9.546], [4.019, 4.492, 5.263], [7.536, 6.512, 10.282], [8.324, 9.106, 7.781], [4.37, 11.914, 6.416], [12.462, 0.884, 10.451], [4.022, 0.57, 12.622], [0.384, 2.27, 7.008], [3.697, 4.355, 12.287], [5.436, 11.48, 9.587], [1.961, 0.49, 4.667], [9.008, 3.578, 3.122], [3.907, 1.826, 8.011], [13.113, 9.109, 12.572], [11.84, 4.933, 1.047], [3.992, 8.158, 11.582], [9.634, 11.097, 5.274], [1.73, 2.722, 1.742], [7.184, 5.811, 4.855], [10.787, 10.874, 9.511], [1.377, 10.58, 9.587], [12.478, 9.238, 6.597], [7.457, 3.491, 8.325], [13.241, 5.237, 4.421], [10.327, 1.421, 0.056], [2.093, 9.818, 4.122], [12.328, 1.676, 3.592], [11.766, 8.395, 2.943], [3.964, 5.93, 8.893], [8.602, 0.271, 9.357], [5.397, 2.87, 2.408], [7.28, 1.499, 5.622], [8.428, 4.788, 12.882], [5.612, 6.754, 1.658]]}}, "structure_relaxed_by_dft": {"cubic_cell_side_angstrom": 13.276, "positions_angstrom": {"As": [[5.326, 9.653, 12.798], [0.954, 3.953, 8.264], [6.71, 10.486, 10.926], [8.959, 7.332, 4.928], [12.952, 4.333, 12.161], [12.904, 1.849, 12.743], [9.432, 7.644, 2.493], [0.851, 11.06, 11.688], [11.908, 12.207, 11.394], [9.575, 1.264, 5.762], [7.392, 6.837, 7.913], [8.18, 9.729, 1.76], [6.535, 0.556, 10.449], [7.738, 9.458, 5.547], [4.141, 0.651, 5.684], [7.477, 12.457, 12.296], [5.57, 12.722, 0.601], [9.393, 12.034, 3.437], [6.282, 4.476, 10.269], [7.126, 1.118, 1.598], [9.923, 1.394, 3.32], [0.533, 6.032, 7.0], [1.905, 10.821, 1.964], [4.332, 10.752, 4.087], [4.97, 7.421, 7.548], [4.819, 6.727, 5.161], [7.908, 3.181, 11.649], [11.501, 6.624, 7.652], [7.142, 8.062, 0.091], [9.122, 2.705, 9.51], [3.239, 12.735, 2.896], [7.084, 12.893, 3.642]], "Ge": [[1.568, 4.532, 0.409], [12.469, 9.413, 9.0], [3.927, 2.539, 0.933], [10.111, 3.824, 0.82], [11.91, 9.892, 1.116], [3.24, 3.901, 7.356], [3.915, 6.652, 0.284], [12.139, 3.289, 5.387]], "Se": [[1.923, 6.581, 1.543], [12.992, 11.866, 1.934], [9.92, 3.655, 6.143], [9.806, 10.187, 0.052], [11.976, 7.295, 9.944], [3.795, 4.566, 5.129], [7.254, 6.722, 10.313], [7.951, 9.203, 7.925], [4.56, 11.604, 6.305], [12.801, 0.993, 10.477], [3.989, 0.799, 12.627], [0.038, 2.127, 7.079], [3.814, 4.4, 12.517], [5.169, 11.962, 9.774], [1.943, 0.306, 4.738], [8.999, 3.937, 2.804], [3.82, 1.597, 7.887], [0.015, 8.983, 12.679], [12.111, 5.124, 1.001], [3.904, 8.055, 11.667], [9.474, 11.116, 5.631], [1.85, 2.803, 2.001], [7.111, 5.804, 4.806], [10.958, 11.169, 9.485], [1.366, 10.232, 9.534], [12.006, 8.819, 6.752], [7.261, 3.65, 8.227], [13.224, 5.297, 4.806], [10.583, 1.595, 0.056], [2.136, 9.635, 4.05], [12.26, 1.785, 3.556], [11.605, 8.536, 3.028], [3.824, 5.757, 8.761], [8.582, 0.389, 9.165], [5.547, 2.645, 2.578], [7.192, 1.266, 5.418], [9.303, 5.017, 12.232], [5.731, 6.955, 1.714]]}}, "run_times": ["a learned potential's quench at 0.5 K/ps in LAMMPS, 4 melts to a run, 4 runs (400 atoms): 5,390 to 6,005 s each on 4 vCPUs (AMD EPYC).", "a learned potential's quench of 6 small cells in LAMMPS (78 atoms): 207 s on 4 vCPUs (AMD EPYC).", "r²SCAN-D3 relaxation, 6 runs (78 to 82 atoms): 76 to 284 s each on 16 vCPUs (AMD EPYC).", "r²SCAN-D3 single point, 6 runs (78 to 82 atoms): 10 to 14 s each on 16 vCPUs (AMD EPYC, Intel Xeon).", "HSE06 single point, 6 runs (78 to 82 atoms): 26 to 61 s each on 16 vCPUs (AMD EPYC, Intel Xeon)."]}